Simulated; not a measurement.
{"series": "The size of vanadium on a site of Al in crystals with a gap, at the charge 0", "what_changes": "the host", "about": "These values are gathered from the members' own records, and the series may have further members that aren't given here. A pair of members is compared in the methods that have both. The methods disagree on it if two put it in opposite orders, each by more than any stated margin, and it's otherwise too close to tell if one is within that margin. Signs are counted likewise. A percentage is null where the mean size is within the margin. Agreement between methods doesn't show that they're right.", "quantities": [{"quantity": "the relaxation volume, in Å³", "methods_and_checks": ["Plane-wave PAW DFT, from supercells' stresses, with each method on its own lattice. Against measurements, and as a share of their mean size, HSE06 missed the volumes of 12 dopants in Si, Ge, GaAs and diamond by 20% on average, the pressure shifts of 16 levels in Si, Ge, GaAs and InP by 19%, and the traceless dipoles of 6 defects in Si and diamond by 26%, with every clear sign right. Most of those levels' shifts are largely the band's own. No other host was checked, and so no oxide or nitride."], "members": [{"member": "rhombohedral LaAlO3", "HSE06": 6.3, "DD-r²SCAN": 6.6, "r²SCAN": 6.2}, {"member": "wurtzite AlN", "HSE06": 3.6, "DD-r²SCAN": 3.7, "r²SCAN": 3.5}, {"member": "zinc-blende AlAs", "HSE06": 2.5, "DD-r²SCAN": 2.6, "r²SCAN": 2.1}, {"member": "α-Al2O3", "HSE06": 4.4, "DD-r²SCAN": 4.5, "r²SCAN": 4.4}], "agreement": {"margin": 0.7, "all methods": {"on_each_member's_sign": {"agree": 4, "disagree": 0}, "on_each_pair's_order": {"agree": 6, "disagree": 0}}, "DD-r²SCAN against HSE06": {"on_each_member's_sign": {"agree": 4, "disagree": 0}, "on_each_pair's_order": {"agree": 6, "disagree": 0}, "mean_difference": 0.15, "mean_absolute_difference_as_percent_of_the_mean_size": 3.6, "mean_absolute_difference_in_changes_between_members_as_percent_of_their_mean_size": 4.9}, "r²SCAN against HSE06": {"on_each_member's_sign": {"agree": 4, "disagree": 0}, "on_each_pair's_order": {"agree": 6, "disagree": 0}, "mean_difference": -0.15, "mean_absolute_difference_as_percent_of_the_mean_size": 3.6, "mean_absolute_difference_in_changes_between_members_as_percent_of_their_mean_size": 9.8}}}]}